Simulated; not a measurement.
{"material": "P6₃/mmc LaSeF(0001) on Fm-3m BaF₂(111)", "family": "junctions of semiconductors and insulators", "design": {"substrate": "BaF2", "film": "LaSeF", "fit": 1}, "method": "One abrupt interface between two stoichiometric slabs in vacuum, at 0 K, with the film strained to the substrate. Indices are on the axes of each space group's standard setting. Each crystal was relaxed beforehand in r²SCAN+rVV10 in VASP. The learned potential PET-MAD ranked its faces and endings, and with D3 chose the arrangement, and but for magnetic metals and some other magnets set the film's thinning and inner displacements and each slab's far face, which DFT holds as they are. r²SCAN+rVV10 in our DFT code (PAW, 480 eV, dipole correction) relaxed up to 6 Å on each side of the interface, and the same atoms of each slab alone, for up to three pairs of endings. The values are those of the pair with the highest work of separation less the cost of its two cuts, which is the potential's less what the bare slabs gain in DFT. Band edges are those of the unstrained bulk crystals in HSE06, plus any spin–orbit shift from r²SCAN in VASP, lined up by the atoms' potentials in each slab's middle, and followed to the interface along any field there.", "check_against_measurements": {"summary": "The valence offsets were compared with published measurements on 103 pairs, whatever face was measured, and the conduction offsets on 40, many of them derived from measured gaps. They were 0.91 and 0.93 eV off (root mean square). Half of the valence offsets were within 0.38 eV, but 19 missed by over 1 eV, and the worst by 3.9 eV. Sorted afterwards, those with a face that is said to be made neutral by a partly filled plane, or with a warning of a field, did no better than predicting no change, and those with a gap of over 6 eV were about 1.2 eV off. The work and the dipole are unchecked. About a fifth of the library was added after this comparison: most of its magnets, ordered alloys and semimetals, every crystal of over 24 atoms, and those with Pr, Nd or a noble gas.", "properties": {"valence offset": {"bar": "missed, with a mean error in a change of 0.92 eV, against a bar of 0.35 and 1.76 for predicting no change", "least_change_taken_as_resolved": "0.95 eV"}, "conduction offset": {"bar": "missed, with a mean error in a change of 0.70 eV, against a bar of 0.35 and 1.42 for predicting no change", "least_change_taken_as_resolved": "0.95 eV"}}}, "known_limit": "Our DFT code often warns that a k-mesh, which is shifted off Γ, lacks the crystal's symmetry. For 107 bulk crystals with that warning, the HSE06 gaps were within 0.1 eV of VASP's. Its effect on the slabs is untested.", "warnings": ["Nothing tests how far the two crystals would react in time, or whether this interface could be grown. Other faces, endings or oxygen contents can give very different values."], "caution": "Some of these results are doubtful; see the notes after them.", "substrate": {"formula": "BaF2", "space_group": "Fm-3m", "lattice_lengths_A": [6.155, 6.155, 6.155], "face": "(111)", "cells_in_the_ending": 1, "outer_planes_before_relaxing": "F, Ba at 0.9 Å, F at 1.8 Å", "on_the_relaxed_bare_face": "each element's outermost atom lies at a depth of 0.0 Å for F and 0.8 Å for Ba", "hse06_gap_eV": 8.84, "r2scan_rvv10_gap_without_spin_orbit_coupling_eV": 7.31, "spin_orbit_coupling_included": true, "bare_ionisation_energy_eV": 8.93, "bare_electron_affinity_eV": 0.09}, "film": {"formula": "LaSeF", "space_group": "P6_3/mmc", "lattice_lengths_A": [4.205, 4.205, 8.193], "face": "(0001)", "cells_in_the_ending": 2, "outer_planes_before_relaxing": "Se, La₂F₂ at 2.0 Å", "on_the_relaxed_bare_face": "each element's outermost atom lies at a depth of 0.0 Å for Se, 1.0 Å for F and 1.6 Å for La", "note": "The lattice lengths are the unstrained crystal's, and the bare levels the strained film's.", "hse06_gap_eV": 2.45, "r2scan_rvv10_gap_without_spin_orbit_coupling_eV": 2.08, "spin_orbit_coupling_included": true, "bare_ionisation_energy_eV": 6.86, "bare_electron_affinity_eV": 4.41}, "fit": "2 cells of LaSeF(0001) on 2 of BaF₂(111), with [2-1-10] along [10-1], in 32.8 Å² and 66 atoms; the film is strained by +3.5% and +3.5% in the plane and −2.9% along its normal", "values": {"valence_offset_eV": 4.01, "conduction_offset_eV": -2.37, "work_of_separation_J_per_m2": 1.07, "shortest_distance_across_A": 2.28, "interface_dipole_eV": 1.94, "alignment": "straddling (type I), with the lower conduction edge in LaSeF and the higher valence edge in LaSeF"}, "standard_errors": {}, "definitions": {"valence_offset_eV": "The film's valence edge less the substrate's.", "conduction_offset_eV": "The film's conduction edge less the substrate's.", "work_of_separation_J_per_m2": "The energy to part the interface into two relaxed slabs, with the film still strained.", "shortest_distance_across_A": "The shortest distance between an atom of the substrate and one of the film.", "interface_dipole_eV": "How far joining raises the film's levels against the substrate's, from where a common vacuum level puts them."}, "search": ["the learned potential PET-MAD, with D3's dispersion, relaxed 32 placings of 2 pairs of endings, and has a work of separation of 1.10 J/m² for this one", "BaF₂ ends, before relaxing and in one cell of its face, in F, Ba at 0.9 Å, F at 1.8 Å", "LaSeF(0001) is made neutral by a partly filled outer plane, and ends, before relaxing and in 2 cells of its face, in Se, La₂F₂ at 2.0 Å"], "other_endings": ["in the same DFT with LaSeF ending in LaF, Se₂ at 2.0 Å, which ranks 0.43 J/m² behind: valence offset +5.25 eV, conduction offset −1.14 eV, dipole +0.80 eV and work of separation 0.62 J/m², with a bare ionisation energy of 4.48 eV for LaSeF and La–F nearest across (its joined cell's furthest atom, of F, moved 0.68 Å)"], "bonding": "shortest distance across 2.28 Å (La–F, the film's atom first); contacts within 1.17 times their covalent radii and 0.7 Å of both atoms' shortest: La–F 6.1 per nm² at 2.28–2.57 Å, F–Ba 3.0 per nm² at 2.82 Å, Se–Ba 9.1 per nm² at 3.17–3.40 Å", "structure": {"cell_A": [[4.352, 0.0, 0.0], [0.0, 7.539, 0.0], [0.0, 0.0, 53.76]], "symbols": "F Ba F F Ba F F Ba F F Ba F F Ba F F Ba F F Ba F F Ba F F Ba F F Ba F F Ba F F Ba F Se La F La F Se Se La F La F Se Se La F La F Se Se La F La F Se Se La F La F Se", "substrate_atoms": 36, "positions_from_the_learned_potential_A": [[0.0, 7.54, 6.86], [2.17, 1.25, 7.68], [4.35, 2.51, 8.59], [2.18, 1.26, 10.32], [4.35, 2.51, 11.23], [0.0, 0.0, 12.14], [0.0, 2.51, 13.91], [0.0, 0.0, 14.8], [2.18, 1.26, 15.69], [0.0, 0.0, 17.47], [2.18, 1.26, 18.35], [0.0, 2.51, 19.24], [2.18, 1.26, 21.02], [4.35, 2.5, 21.87], [4.35, 0.01, 22.89], [0.0, 2.48, 24.56], [0.0, 0.07, 25.56], [2.18, 1.4, 26.64], [2.18, 3.77, 6.86], [4.35, 5.02, 7.68], [2.18, 6.28, 8.59], [0.0, 5.03, 10.32], [2.17, 6.28, 11.23], [2.18, 3.77, 12.14], [2.18, 6.28, 13.91], [2.18, 3.77, 14.8], [0.0, 5.03, 15.69], [2.18, 3.77, 17.47], [0.0, 5.03, 18.35], [2.18, 6.28, 19.24], [0.0, 5.03, 21.02], [2.18, 6.29, 21.9], [2.18, 3.76, 22.84], [2.18, 6.3, 24.55], [2.18, 3.7, 25.46], [4.35, 3.61, 27.1], [4.34, 2.31, 46.9], [2.16, 1.12, 45.35], [0.0, 6.85, 45.67], [4.34, 4.6, 44.98], [2.17, 3.63, 45.09], [4.34, 2.16, 43.11], [2.16, 6.06, 43.17], [4.34, 7.25, 41.15], [2.17, 0.96, 41.15], [2.17, 3.48, 41.15], [4.34, 4.73, 41.15], [4.34, 2.22, 39.16], [2.17, 5.99, 39.16], [2.17, 0.96, 37.17], [4.34, 7.25, 37.17], [4.34, 4.73, 37.17], [2.17, 3.48, 37.17], [4.34, 2.22, 35.18], [2.17, 5.99, 35.18], [4.34, 7.25, 33.19], [2.17, 0.96, 33.19], [2.17, 3.48, 33.19], [4.34, 4.73, 33.19], [4.34, 2.2, 31.22], [2.16, 6.01, 31.2], [2.18, 0.96, 29.12], [4.35, 0.89, 28.29], [4.35, 4.57, 29.16], [2.17, 3.3, 28.99], [2.17, 6.01, 27.67]], "relaxed_positions_A": [[0.0, 7.54, 6.86], [2.17, 1.25, 7.68], [4.35, 2.51, 8.59], [2.18, 1.26, 10.32], [4.35, 2.51, 11.23], [0.0, 0.0, 12.14], [0.0, 2.51, 13.91], [0.0, 0.0, 14.8], [2.18, 1.26, 15.69], [0.0, 0.0, 17.47], [2.18, 1.26, 18.35], [0.0, 2.51, 19.24], [2.18, 1.26, 21.02], [4.35, 2.51, 21.9], [4.35, 0.01, 22.88], [-0.0, 2.49, 24.54], [-0.0, 0.09, 25.6], [2.17, 1.4, 26.62], [2.18, 3.77, 6.86], [4.35, 5.02, 7.68], [2.18, 6.28, 8.59], [0.0, 5.03, 10.32], [2.17, 6.28, 11.23], [2.18, 3.77, 12.14], [2.18, 6.28, 13.91], [2.18, 3.77, 14.8], [0.0, 5.03, 15.69], [2.18, 3.77, 17.47], [0.0, 5.03, 18.35], [2.18, 6.28, 19.24], [0.0, 5.03, 21.02], [2.18, 6.29, 21.93], [2.18, 3.76, 22.83], [2.18, 6.3, 24.53], [2.17, 3.7, 25.49], [4.35, 3.61, 27.09], [4.34, 2.3, 46.92], [2.17, 1.11, 45.37], [0.01, 6.84, 45.69], [4.35, 4.59, 44.99], [2.17, 3.62, 45.11], [4.34, 2.15, 43.13], [2.17, 6.05, 43.18], [4.35, 7.23, 41.16], [2.17, 0.95, 41.16], [2.17, 3.46, 41.16], [4.35, 4.72, 41.16], [4.35, 2.21, 39.17], [2.17, 5.98, 39.17], [2.17, 0.95, 37.18], [4.35, 7.23, 37.18], [4.35, 4.72, 37.18], [2.17, 3.46, 37.18], [4.35, 2.21, 35.19], [2.17, 5.98, 35.19], [4.35, 7.23, 33.21], [2.17, 0.95, 33.21], [2.17, 3.46, 33.21], [4.35, 4.72, 33.21], [4.35, 2.19, 31.22], [2.17, 5.99, 31.19], [2.17, 0.96, 29.16], [4.35, 0.89, 28.3], [4.35, 4.56, 29.17], [2.17, 3.29, 28.96], [2.17, 6.02, 27.65]], "largest_force_eV_per_A": 0.015}, "notes_on_the_results": {"warnings": ["In the slab of LaSeF, the elements' potentials have shifted from the bulk's by amounts that differ by 0.68 eV, and their mean places its edges.", "LaSeF's bare levels, and so the dipole, are those of its partly filled plane, and may be far from a real surface's. So may the line-up, where the crystals hardly bond.", "The joined cell has rearranged, moving an atom of F in BaF₂ by 1.6 Å and an atom of F in LaSeF by 1.5 Å, and another search could end elsewhere.", "Alone, the slab of LaSeF has rearranged, moving an atom of F by 1.3 Å. Its bare levels are that slab's, and the work is measured against it."]}, "run_times": ["structure search with the learned potential PET-MAD and D3 (66 atoms): 173 s on 16 vCPUs (AMD EPYC).", "r²SCAN+rVV10 potentials and edges of a bulk crystal in our DFT code, 2 runs (3 to 6 atoms): 6 to 10 s each on 16 vCPUs (AMD EPYC).", "HSE06 band edges of a bulk crystal in our DFT code, 2 runs (3 to 6 atoms): 6 to 10 s each on 16 vCPUs (AMD EPYC).", "r²SCAN+rVV10 relaxation of a slab in our DFT code, 5 runs (30 to 66 atoms): 28 to 154 s each on 16 vCPUs (AMD EPYC, Intel Xeon).", "r²SCAN+rVV10 single point of a slab in our DFT code, 5 runs (30 to 66 atoms): 34 to 92 s each on 16 vCPUs (AMD EPYC, Intel Xeon)."]}